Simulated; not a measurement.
{"property": "wetting of a surface by a metal: the energies of its first pseudomorphic layers", "metal": "Al", "substrate": "Mo(100)", "series": ["Whole layers on Mo(100), by the metal", "Whole layers of Al, by the substrate"], "slab": "The slab was cut from the bulk crystal, and its lowest 2 atoms are held. Its cell has 10 atoms.", "method": "Plane-wave PAW DFT in our DFT code, with a dipole correction, a 15×15 k-mesh and 0.15 eV of Gaussian smearing, from which the energies are extrapolated to none. r²SCAN+rVV10 (cutoff 450 eV) chose the structures. PBEsol (420 eV), rev-vdW-DF2 (420 eV) and RPBE (420 eV) relaxed those again wherever they give a value, with no wider search. Each of these has its own lattice constant. r²SCAN+rVV10 in VASP (600 eV) gives single points on r²SCAN+rVV10's structures, for which two starts of the spins were tried. In our DFT code each final energy had a search for lower electronic states with collinear spins, which doesn't try every magnetic order. There is no spin–orbit, zero-point or thermal term, and no vibrations were calculated. The free atom is in each method's lowest state, which needn't be the real atom's.", "search": "Each layer has one atom in the face's smallest cell. It was relaxed from each deep hollow of the best stack so far. Each method then relaxed the best again from a shifted start with no symmetry, while the other places may be saddles. The buried layer began as the first, with its atom and the substrate's top one swapped. The face's smallest cell allows nothing with a longer period, such as a slightly denser or looser layer, a dislocation, a ripple, or an alloy or antiferromagnetic order within a layer, any of which could lie lower. The clean face is unreconstructed too, which favours wetting where the real one reconstructs.", "definitions": "A layer's energy is the best stack's with it less the best without it, for each atom, over the unstrained bulk metal. If the first is negative, a whole layer is lower than large islands on this bare surface, so the metal wets it in equilibrium. If it's positive, this pseudomorphic layer alone doesn't wet.", "known_errors": "This method missed our own mark against measurements. In r²SCAN+rVV10 the first layer's sign gave the observed growth in 29 of 35 pairs, and wrongly said 'wets' in 1 and 'does not wet' in 5, while guessing that metals alone are wetted gets 29. Most of the latter misses are cobalt's. Real growth needn't be in equilibrium, and no nitride or carbide was among those pairs. On twelve of their own faces, metals' layers, which should be zero, were within 0.04 eV of it (about 1% of their cohesive energies). The smallest cell can hold a layer that isn't stable. Growing a stack layer by layer can miss a lower one. ", "doubts": ["Some of these results are doubtful; see the notes after them."], "layers'_energies_over_the_bulk_metal_eV": {"layer 1": {"r²SCAN+rVV10": -1.8, "PBEsol": -1.7, "rev-vdW-DF2": -1.67, "RPBE": -1.54}, "layer 2": {"r²SCAN+rVV10": 0.15, "PBEsol": 0.13, "rev-vdW-DF2": 0.1, "RPBE": 0.13}, "layer 3": {"r²SCAN+rVV10": -0.23, "PBEsol": -0.18, "rev-vdW-DF2": -0.18, "RPBE": -0.18}}, "agreement_on_the_sign": {"layer 1": "all 4 methods agree", "layer 2": "all 4 methods agree", "layer 3": "all 4 methods agree"}, "first_layer's_change_of_the_surface_energy_J_per_m2": {"r²SCAN+rVV10": -2.92, "PBEsol": -2.78, "rev-vdW-DF2": -2.7, "RPBE": -2.44}, "first_layer's_binding_against_free_atoms_eV": {"r²SCAN+rVV10": 5.54, "PBEsol": 5.51, "rev-vdW-DF2": 5.01, "RPBE": 4.69}, "first_layer_buried_under_the_substrate's_top_layer_over_lying_on_it_eV": {"r²SCAN+rVV10": 1.88, "PBEsol": 1.97, "rev-vdW-DF2": 1.92, "RPBE": 1.76}, "free_atom's_unpaired_electrons": {"r²SCAN+rVV10": 1.0, "PBEsol": 1.0, "rev-vdW-DF2": 1.0, "RPBE": 1.0, "r²SCAN+rVV10 in VASP": 1.0}, "bulk_metal_cohesive_energy_eV": {"r²SCAN+rVV10": 3.74, "PBEsol": 3.81, "rev-vdW-DF2": 3.35, "RPBE": 3.16}, "in_r²SCAN+rVV10": {"surface_cell_ang": [[3.143, 0.0], [0.0, 3.143]], "bulk_metal": "fcc, with a = 3.990 Å", "principal_strains_of_the_layers_percent": {"against its own fcc (100)": [11.4, 11.4], "against bcc (100) at the same volume per atom": [-0.7, -0.7]}, "clean_slab": {"work_function_eV": 3.92}, "with 1 layer": {"neighbours_beneath_from_the_first_layer_up": ["4 Mo at 2.64 Å and 1 Mo at 2.92 Å, and straight above Mo at a depth of 2.92 Å"], "bader_charges_from_the_first_layer_up_e": [0.75], "Hirshfeld_moments_from_the_first_layer_up_muB": [0.0], "work_function_eV": 3.5, "atoms_ang": ["Mo 0.000 0.000 2.000", "Mo 1.572 1.572 3.572", "Mo 0.000 0.000 5.143", "Mo 1.572 1.572 6.693", "Mo 0.000 0.000 8.294", "Mo 1.572 1.572 9.833", "Mo 0.000 0.000 11.455", "Mo 1.572 1.572 12.968", "Mo 0.000 0.000 14.587", "Mo 1.572 1.572 16.086", "Al 3.143 3.143 17.505"]}, "with 2 layers": {"neighbours_beneath_from_the_first_layer_up": ["4 Mo at 2.67 Å and 1 Mo at 2.96 Å, and straight above Mo at a depth of 2.96 Å", "4 Al at 2.78 Å and 1 Mo at 3.14 Å, and straight above Mo at a depth of 3.14 Å"], "bader_charges_from_the_first_layer_up_e": [0.79, 0.0], "Hirshfeld_moments_from_the_first_layer_up_muB": [0.0, 0.01], "work_function_eV": 4.3, "atoms_ang": ["Mo 0.000 0.000 2.000", "Mo 1.572 1.572 3.572", "Mo 0.000 0.000 5.141", "Mo 1.572 1.572 6.694", "Mo 0.000 0.000 8.290", "Mo 1.572 1.572 9.829", "Mo 0.000 0.000 11.450", "Mo 1.571 1.571 12.972", "Mo 0.000 0.000 14.582", "Mo 1.571 1.571 16.074", "Al 3.143 3.143 17.546", "Al 4.715 4.715 19.216"]}, "with 3 layers": {"neighbours_beneath_from_the_first_layer_up": ["4 Mo at 2.66 Å and 1 Mo at 2.95 Å, and straight above Mo at a depth of 2.95 Å", "4 Al at 2.73 Å and 1 Mo at 3.04 Å, and straight above Mo at a depth of 3.04 Å", "4 Al at 2.75 Å and 1 Al at 3.21 Å, and straight above Al at a depth of 3.21 Å"], "bader_charges_from_the_first_layer_up_e": [0.82, -0.01, 0.0], "Hirshfeld_moments_from_the_first_layer_up_muB": [0.0, 0.0, 0.0], "work_function_eV": 4.62, "atoms_ang": ["Mo 0.000 0.000 2.000", "Mo 1.572 1.572 3.572", "Mo 0.000 0.000 5.138", "Mo 1.572 1.572 6.694", "Mo 0.001 0.001 8.291", "Mo 1.573 1.573 9.833", "Mo 0.001 0.001 11.448", "Mo 1.573 1.573 12.976", "Mo 0.002 0.002 14.587", "Mo 1.573 1.573 16.079", "Al 3.145 3.145 17.540", "Al 4.717 4.717 19.120", "Al 6.289 6.289 20.747"]}, "with the buried layer": {"top_atoms_ang": ["Mo 1.571 1.571 13.015", "Mo -0.001 -0.001 14.490", "Al 1.571 1.571 16.015", "Mo 3.142 3.142 17.510"]}}, "notes_on_the_results": {"doubts": ["The clean slab is magnetic in r²SCAN+rVV10, which may be an artefact, and the energies there include whatever of that magnetism the metal quenches.", "The stack of 1 didn't converge in r²SCAN+rVV10 in VASP."]}, "run_times": ["r²SCAN+rVV10 relaxation of a bulk metal in our DFT code, 2 runs (1 atoms): 7 to 9 s each on 8 vCPUs (AMD EPYC).", "r²SCAN+rVV10 relaxation of a clean slab in our DFT code (10 atoms): 305 s on 16 vCPUs (AMD EPYC).", "r²SCAN+rVV10 relaxation of whole layers, with the search for lower states, in our DFT code, 4 runs (11 to 13 atoms): 217 to 279 s each on 8 vCPUs (AMD EPYC).", "r²SCAN+rVV10 relaxation of whole layers from a shifted start, with no symmetry, in our DFT code, 8 runs (11 to 13 atoms): 103 to 165 s each on 8 vCPUs (AMD EPYC).", "PBEsol relaxation of a bulk metal in our DFT code, 2 runs (1 atoms): 5 to 7 s each on 8 vCPUs (AMD EPYC).", "PBEsol relaxation of a clean slab in our DFT code (10 atoms): 18 s on 16 vCPUs (AMD EPYC).", "PBEsol relaxation of whole layers, with the search for lower states, in our DFT code, 4 runs (11 to 13 atoms): 85 to 118 s each on 8 vCPUs (AMD EPYC).", "PBEsol relaxation of whole layers from a shifted start, with no symmetry, in our DFT code, 4 runs (11 to 13 atoms): 33 to 53 s each on 8 vCPUs (AMD EPYC).", "rev-vdW-DF2 relaxation of a bulk metal in our DFT code, 2 runs (1 atoms): 6 to 7 s each on 8 vCPUs (AMD EPYC).", "rev-vdW-DF2 relaxation of a clean slab in our DFT code (10 atoms): 24 s on 16 vCPUs (AMD EPYC).", "rev-vdW-DF2 relaxation of whole layers, with the search for lower states, in our DFT code, 4 runs (11 to 13 atoms): 89 to 203 s each on 8 vCPUs (AMD EPYC).", "rev-vdW-DF2 relaxation of whole layers from a shifted start, with no symmetry, in our DFT code, 4 runs (11 to 13 atoms): 42 to 51 s each on 8 vCPUs (AMD EPYC).", "RPBE relaxation of a bulk metal in our DFT code, 2 runs (1 atoms): 6 to 7 s each on 8 vCPUs (AMD EPYC).", "RPBE relaxation of a clean slab in our DFT code (10 atoms): 20 s on 16 vCPUs (AMD EPYC).", "RPBE relaxation of whole layers, with the search for lower states, in our DFT code, 4 runs (11 to 13 atoms): 148 to 187 s each on 8 vCPUs (AMD EPYC).", "RPBE relaxation of whole layers from a shifted start, with no symmetry, in our DFT code, 4 runs (11 to 13 atoms): 40 to 121 s each on 8 vCPUs (AMD EPYC).", "r²SCAN+rVV10 single point of a clean slab, with the search for lower states, in our DFT code (10 atoms): 146 s on 16 vCPUs (AMD EPYC).", "r²SCAN+rVV10 states of a free atom in our DFT code (1 atoms): 222 s on 8 vCPUs (AMD EPYC).", "PBEsol single point of a clean slab, with the search for lower states, in our DFT code (10 atoms): 52 s on 16 vCPUs (AMD EPYC).", "PBEsol states of a free atom in our DFT code (1 atoms): 65 s on 8 vCPUs (AMD EPYC).", "rev-vdW-DF2 single point of a clean slab, with the search for lower states, in our DFT code (10 atoms): 54 s on 16 vCPUs (AMD EPYC).", "rev-vdW-DF2 states of a free atom in our DFT code (1 atoms): 147 s on 8 vCPUs (AMD EPYC).", "RPBE single point of a clean slab, with the search for lower states, in our DFT code (10 atoms): 62 s on 16 vCPUs (AMD EPYC).", "RPBE states of a free atom in our DFT code (1 atoms): 41 s on 8 vCPUs (AMD EPYC)."]}